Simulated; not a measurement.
{"series": "3 layers of WS₂, stacked as AbA BcB AbA", "what_changes": "the vertical field", "about": "These values are gathered from the members' own records, and the series may have further members that aren't given here. A pair of members is compared in the methods that have both. The methods disagree on it if two put it in opposite orders, each by more than any stated margin, and it's otherwise too close to tell if one is within that margin. Signs are counted likewise. A percentage is null where the mean size is within the margin. Agreement between methods doesn't show that they're right.", "quantities": [{"quantity": "the gap in the stack, in eV", "methods_and_checks": ["Plane-wave PAW DFT in VASP, for free-standing layers with static nuclei, each in its method's own structure. Any values in HSE06 or the RPA are instead single points on the r²SCAN+rVV10 structures. Each layer's type of structure is assumed, and it may never have been made in that form. A stacking's letters are its planes' sites from the bottom, with capitals for the anions and a space between layers. A step is the electrostatic potential in the vacuum above less that below. The response to a field wasn't checked against measurements. The atoms are held."], "members": [{"member": "−2 V/nm", "r²SCAN+rVV10": 1.102, "rev-vdW-DF2": 1.097, "LDA": 1.022, "HSE06": 1.477}, {"member": "−1 V/nm", "r²SCAN+rVV10": 1.25, "rev-vdW-DF2": 1.182, "LDA": 1.083}, {"member": "−0.4 V/nm", "r²SCAN+rVV10": 1.329, "rev-vdW-DF2": 1.209, "LDA": 1.102}, {"member": "0 V/nm", "r²SCAN+rVV10": 1.377, "rev-vdW-DF2": 1.215, "LDA": 1.106, "HSE06": 1.771}, {"member": "+0.4 V/nm", "r²SCAN+rVV10": 1.329, "rev-vdW-DF2": 1.209, "LDA": 1.102}, {"member": "+1 V/nm", "r²SCAN+rVV10": 1.25, "rev-vdW-DF2": 1.182, "LDA": 1.083}, {"member": "+2 V/nm", "r²SCAN+rVV10": 1.102, "rev-vdW-DF2": 1.097, "LDA": 1.022, "HSE06": 1.476}], "agreement": {"margin": 0.003, "all methods": {"on_each_member's_sign": {"agree": 7, "disagree": 0}, "on_each_pair's_order": {"agree": 18, "disagree": 0, "too_close_to_tell": 3}}, "rev-vdW-DF2 against r²SCAN+rVV10": {"on_each_member's_sign": {"agree": 7, "disagree": 0}, "on_each_pair's_order": {"agree": 18, "disagree": 0, "too_close_to_tell": 3}, "mean_difference": -0.0783, "mean_absolute_difference_as_percent_of_the_mean_size": 6.3, "mean_absolute_difference_in_changes_between_members_as_percent_of_their_mean_size": 55.4}, "LDA against r²SCAN+rVV10": {"on_each_member's_sign": {"agree": 7, "disagree": 0}, "on_each_pair's_order": {"agree": 18, "disagree": 0, "too_close_to_tell": 3}, "mean_difference": -0.174, "mean_absolute_difference_as_percent_of_the_mean_size": 13.9, "mean_absolute_difference_in_changes_between_members_as_percent_of_their_mean_size": 68.3}, "HSE06 against r²SCAN+rVV10": {"on_each_member's_sign": {"agree": 3, "disagree": 0}, "on_each_pair's_order": {"agree": 2, "disagree": 0, "too_close_to_tell": 1}, "mean_difference": 0.381, "mean_absolute_difference_as_percent_of_the_mean_size": 31.9, "mean_absolute_difference_in_changes_between_members_as_percent_of_their_mean_size": 7.3}}}]}